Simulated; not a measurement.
{"formula": "Fr3Ir2O6", "space_group": "R-3", "property": "a calculation that gave no result", "of": {"calculation": "a fit to the energies of spin orders", "settings": {"transition": "Curie"}}, "method": {"name": "a fit to the energies of spin orders, for the crystal as relaxed in r²SCAN", "program": "The DFT code for the ground state"}, "notes": ["The remaining notes are on the crystal's structure and ground state.", "Nearly all the compounds of Fr from which the hull is built are copies of like elements' compounds, so a missing competing phase is likelier than usual.", "With spin–orbit coupling a gap in r²SCAN is usually too narrow, so it needn't be nearer the real one than the gap without.", "The magnetic orders were compared without spin–orbit coupling, which is strong on Ir, and can change which is lowest.", "r²SCAN can choose the wrong magnetic order, or give one to a crystal that really has none."], "caution": "The crystal's structure or ground state is in some doubt; see the notes after the results.", "structure": {"cell": {"a": 12.14, "c": 10.812}, "sites": [["Fr", "18f", 0.0292, 0.4026, 0.3285], ["Ir", "3a", 0, 0, 0], ["Ir", "3b", 0, 0, 0.5], ["Ir", "6c", 0, 0, 0.2501], ["O", "18f", 0.0194, 0.1314, 0.3768], ["O", "18f", 0.0271, 0.1331, 0.8747]], "relaxed_in": "r²SCAN", "starting_structure": "a guess, made by putting other elements into another crystal's structure, with its cell estimated from like compounds, by learned potentials and a fit to DFT's volumes"}, "ground_state": {"method": "r²SCAN", "program": "dft", "energy_above_hull_meV_per_atom": 4, "magnetic_order": "ferrimagnetic"}, "notes_on_the_results": {"notes": ["The calculation in r²SCAN gave no ordering temperature. The couplings were to be fitted to the energies of collinear orders. 13 runs were made, in cells of up to 44 atoms, of which 8 are left out, for moments that changed their sizes or directions. The k-meshes have 24 to 54 points. The order's distortion, which is averaged out of the structure, is left out of these runs too. It lowers the calculated order, so the model can understate that order's stability and its ordering temperature. That leaves too few to fix the couplings, so there are no values. Spins that turn over or change size with their order don't follow a Heisenberg model.", "The remaining notes are on the crystal's structure and ground state.", "Its opposed Ir moments are equal, as in an antiferromagnet, and it counts as ferrimagnetic only because no symmetry relates their sites.", "In its magnetic order, a distortion shifts atoms by up to 0.03 Å, which is averaged out in the structure that is given.", "Without a U, the gap in r²SCAN of a compound with moments on an open d shell can be several times too narrow.", "Spin–orbit coupling takes the ground state's largest spin moment from 0.65 to 0.42 μB."]}, "run_times": {"this_calculation": ["r²SCAN single point, 13 runs (spin-polarised): from 22 s (22 atoms, 54 k-points) to 1.8 min (44 atoms, 24 k-points) on 16 vCPUs (AMD EPYC), summing to 11 min."]}}